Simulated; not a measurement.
{"formula": "Y3AgSiSe7", "space_group": "P6_3", "property": "electric field gradients and quadrupole couplings", "method": {"name": "r²SCAN", "program": "dft", "known_error": "In our tests on 74 crystals, 83 quadrupole couplings of various elements lay typically 10% from the measured ones, and within 25% four times in five, though small ones can be far off."}, "notes": ["The gradients are for atoms at rest. Vzz is the tensor's principal value of largest size. A site's number counts its element's sites in the structure's order.", "The remaining notes are on the crystal's structure and ground state.", "r²SCAN puts Cu's and Ag's filled d levels too high, so such a compound's gap is typically 0.6 to 1.1 eV too narrow, and can close."], "structure": {"cell": {"a": 10.473, "c": 5.973}, "sites": [["Ag", "2a", 0, 0, 0], ["Y", "6c", 0.1333, 0.359, 0.0729], ["Si", "2b", "1/3", "2/3", 0.6674], ["Se", "2b", "1/3", "2/3", 0.2905], ["Se", "6c", 0.1049, 0.2746, 0.543], ["Se", "6c", 0.1044, 0.5813, 0.8213]], "relaxed_in": "r²SCAN", "starting_structure": "a guess, made by putting other elements into another crystal's structure, and relaxing or resizing it with learned potentials"}, "values": {"sites": {"Ag": {"Vzz_1e21_V_per_m2": 16.4, "asymmetry": 0.0, "Vzz_axis": "along c"}, "Y": {"Vzz_1e21_V_per_m2": -4.65, "asymmetry": 0.39}, "Si": {"Vzz_1e21_V_per_m2": -0.88, "asymmetry": 0.0}, "Se1": {"Vzz_1e21_V_per_m2": 24.5, "asymmetry": 0.0}, "Se2": {"Vzz_1e21_V_per_m2": 6.22, "asymmetry": 0.78}, "Se3": {"Vzz_1e21_V_per_m2": 24.6, "asymmetry": 0.14}}}, "ground_state": {"method": "r²SCAN", "program": "dft", "energy_above_hull_meV_per_atom": 27, "magnetic_order": "none"}, "notes_on_the_results": {"notes": ["By Löwdin's projections, Ag's d orbitals hold 9.82 electrons, and dxy + dx²−y² − (dxz + dyz)/2 − dz² is −0.06, with z along the axis of Vzz. These counts move charge from anions to cations, so they compare only between sites with like neighbours, and to about 0.03 electron. A positive imbalance makes Vzz more positive, but uneven p orbitals, which aren't counted, often outweigh it."]}, "run_times": {"this_property": ["r²SCAN single point with electric field gradients (24 atoms, 112 k-points): 22 s on 16 vCPUs (AMD EPYC).", "r²SCAN single point (24 atoms, 112 k-points): 33 s on 16 vCPUs (AMD EPYC).", "Together these used 15 vCPU-minutes."]}}